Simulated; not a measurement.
{"property": "binding of a point defect to a dislocation", "host": "Ta", "host_structure": "bcc", "dislocation": "1/2⟨111⟩ screw dislocation", "burgers_vector": "1/2⟨111⟩, 2.84 Å long", "line": "⟨111⟩", "defect": "Re in place of Ta", "series": ["Substitutes for Ta, and its vacancy, at the 1/2⟨111⟩ screw dislocation in Ta, by defect", "Re in place of Ta at the dislocations of Ta, by dislocation", "Substitutional Re at the 1/2⟨111⟩ screw dislocation in bcc elements, by host"], "definition": "The defect's energy in the perfect crystal less that at its best place found at the core, each over the same cell without it, so that a positive value means attraction. The defect is defined by the atoms added and removed, and may take any shape.", "cell": "A periodic cell of 405 atoms, 8.5 Å long along the line, has two straight dislocations of opposite sign. Each lies 20 Å from the nearest other, and the cell was strained to cancel its mean normal stresses across the line, which leaves shear stresses of up to 0.2 GPa. One dislocation takes the defect.", "method": "Plane-wave PAW DFT in our DFT code, at 0 K, with no vibrations or spin–orbit coupling. Every run has a cutoff of 330 eV (the middle of its fade, and below the program's default for many elements), with our DFT code's larger frozen core for Ta, and Gaussian smearing of 0.25 eV. PBEsol relaxed the structures, at its own lattice. The values in r²SCAN and RPBE are single points on those, scaled to each one's own volume. Each supercell's energy follows our DFT code's search for lower electronic states, magnetic ones included. The reference is a perfect supercell of 216 atoms with the same length along the line. Forces are under 0.02 eV/Å, with the atoms over 11 Å across the line from the defect held, on a 1×1×2 k-mesh that is shifted by a quarter step. Half-shifted meshes of 2×2×7 and 3×3×7 in the two cells, run from the same moments with no new search, change PBEsol's binding by -0.01 eV, which is added to each method's value. They also decide between places within 0.08 eV.", "search": "At the core the learned potential PET-MAD made 29 relaxations, from unlike sites and from random leaps. DFT relaxed 5 structures: the lowest of those and some sites picked for their strain or bonding. The perfect crystal was searched likewise, with 1 in DFT.", "known_errors": "This kind of calculation narrowly missed its check against measurements. r²SCAN gave 9 of 13 bindings within a factor of 1.5 (median error 18%), while H in Al, N in Fe, O in Ta and Ag in Al were 36 to 70% too weak. Differences between like cases had 13 of 16 signs right, but a median error of 53%, where 50% was allowed. That covers only the hosts Al, Fe, Ni, Cu, Ag, Ta and W. In a test with embedded-atom potentials, this cell bound a vacancy 1% more strongly in W and 7% more strongly in Fe than a cell over twice as wide. In 5 DFT repeats, a line at least half as long again changed the binding by 0.015 eV (3%) on average. In 11 random cases, a search twice as wide and from another seed changed none by over 0.03 eV (3%). On nine bindings in Al, Cu, Mo and W, eight of them in smaller cells, r²SCAN in VASP differed by 0.012 eV (2%) on average, and by at most 0.035 eV (9%). On 27 in Al, Nb and Ta it differed by 0.029 eV (4%) on average, and most for Fe, whose moments differed too: by 0.12 eV (14%) in Ta, and by 0.23 eV in Nb, where our DFT code found no binding. In 58 tests of r²SCAN, PBEsol and RPBE on small cells, these settings gave forces within 0.5% of those at 600 eV with the default cores.", "doubts": ["Some of these results are doubtful; see the notes after them."], "binding_energy_eV": {"PBEsol": -0.04, "r²SCAN": -0.03, "RPBE": -0.02}, "agreement": "At least one is within 0.03 eV of zero, so the sign is unsure. They span 0.02 eV, or 67% of their mean size.", "by_place": {"about": "PBEsol's binding at each unlike place that it relaxed, on the relaxations' mesh, plus the finer meshes' change of the best place's binding. So the other rows can be 0.1 eV off.", "columns": ["x from the core's middle (Å)", "y", "the clean site's volume (% over the crystal's)", "nearest atoms", "binding (eV)"], "rows": [[-1.6, -5.6, -0.3, "14 Ta at 2.72–3.40 Å", -0.04], [-9.6, -10.2, 0.1, "14 Ta at 2.77–3.32 Å", -0.01, "between the dislocations"], [-5.6, -3.3, 0.6, "14 Ta at 2.73–3.40 Å", -0.09], [2.5, 1.4, 0.6, "12 Ta at 2.71–3.32 Å", -0.16], [-0.2, 1.4, 2.5, "12 Ta at 2.71–3.34 Å", -0.43]]}, "structures_in_PBEsol": {"about": "Of the main states. Atoms are given in Å from the guest, with z along the line, and at the core y normal to {110}. The crystal's nearest neighbours are 2.84 Å apart. A Löwdin charge depends on its basis, and suits only a comparison of the two places.", "clean_core": {"atoms_unlike_the_crystal's_by_common_neighbour_analysis_in_2.84_ang_of_line": {"other": 3}}, "at_the_core": {"ang_from_the_core's_middle": 5.8, "clean_site's_Voronoi_volume_percent_over_the_crystal's": -0.3, "nearest_atoms": "14 Ta at 2.72–3.40 Å", "ang_off_its_site": 0.0, "host_atoms_that_moved_over_0.3_bonds": 0, "Lowdin_charge_e": 0.19, "moment_added_to_the_cell_muB": 0.0, "atoms": ["Re 0.00 0.00 0.00", "Ta 1.32 2.22 -0.82", "Ta -1.31 2.27 0.77", "Ta 1.32 -2.26 -0.84", "Ta -1.31 -2.26 0.87", "Ta 0.01 0.00 -2.79", "Ta -0.01 0.00 2.79", "Ta -2.62 0.01 -1.09", "Ta 2.65 0.00 1.12", "Ta 2.71 0.00 -1.72", "Ta -2.69 0.01 1.74", "Ta -1.34 -2.32 -1.97", "Ta 1.35 2.29 2.01", "Ta 1.35 -2.32 2.00", "Ta -1.33 2.34 -2.08"]}, "in_the_perfect_crystal": {"nearest_atoms": "14 Ta at 2.78–3.30 Å", "ang_off_its_site": 0.0, "host_atoms_that_moved_over_0.3_bonds": 0, "Lowdin_charge_e": 0.18, "moment_added_to_the_cell_muB": 0.0, "atoms": ["Re 0.00 0.00 0.00", "Ta -1.31 -2.27 0.93", "Ta 1.31 2.27 -0.93", "Ta 1.31 -2.27 -0.93", "Ta -1.31 2.27 0.93", "Ta -2.62 0.00 -0.93", "Ta 2.62 0.00 0.93", "Ta 0.00 0.00 2.80", "Ta 0.00 0.00 -2.80", "Ta -1.34 -2.33 -1.91", "Ta 1.35 2.33 1.91", "Ta 1.35 -2.33 1.91", "Ta -1.34 2.33 -1.91", "Ta -2.69 0.00 1.91", "Ta 2.69 0.00 -1.91"]}}, "notes_on_the_results": {"doubts": ["The defect is hardly bound or is repelled, so the value is only that of the best place tried, 6 Å from the core's middle, and would tend to zero farther out."]}, "run_times": ["PBEsol relaxation of the host alone in the dipole's cell, with a search for lower electronic states, in our DFT code (405 atoms): 93 s on one H100.", "a search of a defect's sites and shapes, with the learned potential PET-MAD, 2 runs (216 to 405 atoms): 93 to 101 s each on 16 vCPUs (AMD EPYC).", "PBEsol relaxation of the defect in the dipole's cell, with a search for lower electronic states, in our DFT code, 5 runs (405 atoms): 81 to 89 s each on one H100.", "PBEsol single point of the host alone in the dipole's cell, on a finer mesh, in our DFT code (405 atoms): 29 s on one H200.", "PBEsol single point of the defect in the dipole's cell, on a finer mesh, in our DFT code, 2 runs (405 atoms): 27 s each on one H100.", "r²SCAN single point of the defect in the dipole's cell, with a search for lower electronic states, in our DFT code (405 atoms): 122 s on one H100.", "r²SCAN single point of the host alone in the dipole's cell, with a search for lower electronic states, in our DFT code (405 atoms): 117 s on one H200.", "RPBE single point of the defect in the dipole's cell, with a search for lower electronic states, in our DFT code (405 atoms): 69 s on one H100.", "RPBE single point of the host alone in the dipole's cell, with a search for lower electronic states, in our DFT code (405 atoms): 63 s on one H200.", "PBEsol relaxation of the host alone in the perfect supercell, with a search for lower electronic states, in our DFT code (216 atoms): 680 s on 16 vCPUs (AMD EPYC).", "PBEsol relaxation of the defect in the perfect supercell, with a search for lower electronic states, in our DFT code (216 atoms): 28 s on one H100.", "PBEsol single point of the host alone in the perfect supercell, on a finer mesh, in our DFT code (216 atoms): 20 s on one H200.", "PBEsol single point of the defect in the perfect supercell, on a finer mesh, in our DFT code (216 atoms): 18 s on one H100.", "r²SCAN single point of the defect in the perfect supercell, with a search for lower electronic states, in our DFT code (216 atoms): 42 s on one H100.", "r²SCAN single point of the host alone in the perfect supercell, with a search for lower electronic states, in our DFT code (216 atoms): 1,587 s on 16 vCPUs (AMD EPYC).", "RPBE single point of the defect in the perfect supercell, with a search for lower electronic states, in our DFT code (216 atoms): 25 s on one H100.", "RPBE single point of the host alone in the perfect supercell, with a search for lower electronic states, in our DFT code (216 atoms): 688 s on 16 vCPUs (AMD EPYC)."]}